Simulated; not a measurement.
{"formula": "Na2SbO(OH)5", "space_group": "P-1", "property": "effective masses", "method": {"name": "r²SCAN without spin–orbit coupling or phonons, as the bare bands' conductivity masses, averaged over each edge's carriers at 300 K", "program": "The DFT code and BoltzTraP2 26.3.1", "known_error": "We have no test on bands as narrow as its holes', whose masses depend strongly on the functional, and whose real carriers often hop as small polarons, while in our tests the electrons' masses of 12 semiconductors were 8% off HSE06's."}, "notes": ["A carrier's mass is the harmonic mean over directions.", "The distance to the next band is the least at one k-point, among the states within 0.1 eV of the edge.", "Values are capped at 50 mₑ. A heavier mass is only rough, and the interpolation's noise can make it far too light.", "Coordinates of k are in the reciprocal axes of the conventional cell.", "The remaining notes are on the crystal's structure and ground state.", "The gap in r²SCAN is typically 20 to 30% too narrow, by our tests."], "caution": "Some of these results are doubtful; see the notes after them.", "values": {"electron_mass_mₑ": 0.47, "electron_masses_by_direction_mₑ": {"at 11° from the normal to the ab plane": 0.44, "at 9° from [110]": 0.48, "at 13° from [1−10]": 0.51}, "electron_density_of_states_mass_mₑ": 0.47, "effective_density_of_conduction_states_at_300_K_per_cm3": 8e+18, "conduction_bottom_at": "Γ", "distance_to_the_next_conduction_band_eV": 1.8, "hole_mass_mₑ": 16, "hole_masses_by_direction_mₑ": {"at 25° from the normal to the bc plane": 10, "at 16° from [110]": 14, "at 4° from the normal to the ab plane": "over 50"}, "hole_density_of_states_mass_mₑ": 17, "effective_density_of_valence_states_at_300_K_per_cm3": 1.8e+21, "valence_top_at": "zone-boundary point k = (0.5, 0.5, 0.5)", "distance_to_the_next_valence_band_eV": 0.01}, "structure": {"cell": {"a": 5.116, "b": 6.099, "c": 8.855, "alpha": 84.32, "beta": 73.31, "gamma": 84.12}, "sites": [["Na", "2i", 0.1872, 0.2076, 0.4425], ["Na", "2i", 0.2695, 0.6879, 0.9507], ["Sb", "2i", 0.4767, 0.2411, 0.7337], ["O", "2i", 0.2003, 0.4305, 0.648], ["O", "2i", 0.2237, 0.2948, 0.9469], ["O", "2i", 0.2654, 0.9769, 0.7427], ["O", "2i", 0.2813, 0.9405, 0.1499], ["O", "2i", 0.288, 0.8177, 0.4724], ["O", "2i", 0.3483, 0.4873, 0.2453], ["H", "2i", 0.0838, 0.95, 0.2052], ["H", "2i", 0.1498, 0.5271, 0.2672], ["H", "2i", 0.2607, 0.173, 0.0213], ["H", "2i", 0.2658, 0.5686, 0.5847], ["H", "2i", 0.3002, 0.9165, 0.6375]], "relaxed_in": "r²SCAN", "starting_structure": "a guess, made by putting other elements into another crystal's structure, and relaxing or resizing it with learned potentials"}, "ground_state": {"method": "r²SCAN", "program": "dft", "energy_above_hull_meV_per_atom": 0, "magnetic_order": "none"}, "notes_on_the_results": {"notes": ["Holes, whose edge lies at the zone-boundary point k = (0.5, 0.5, 0.5): 10.3 mₑ at 25° from the normal to the bc plane, 14.5 at 16° from [110] and 50 at 4° from the normal to the ab plane, with a harmonic mean of 16.2. Their density-of-states mass, with all bands and valleys, is 17.4 mₑ. At the edge's own wavevector, the next band lies 0.07 eV lower. Among the states within 0.1 eV of the edge, that vertical distance falls to about 0.01 eV.", "HSE06 puts the valence top at zone-boundary point k = (0, 0.5, 0.5), so the holes' masses may differ from these."]}, "run_times": {"this_property": ["r²SCAN single point with band energies, 6 runs (28 atoms, 50 k-points): from 5 s (bands at 1 k-point) to 31 s (bands at 303 k-points) on 16 vCPUs (Intel Xeon), summing to 2.0 min.", "BoltzTraP2, band interpolation and Boltzmann transport (28 atoms, 6 bands, 598 irreducible k-points): 8 s on 4 vCPUs (Intel Xeon).", "Together these used 32 vCPU-minutes."]}}